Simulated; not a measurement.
{"series": "Adsorption of the fluoromethanes on bare MgO(100)", "what_changes": "the number of F", "about": "These values are gathered from the members' own records, and the series may have further members that aren't given here. A pair of members is compared in the methods that have both. The methods disagree on it if two put it in opposite orders, each by more than any stated margin, and it's otherwise too close to tell if one is within that margin. Signs are counted likewise. A percentage is null where the mean size is within the margin. Agreement between methods doesn't show that they're right.", "quantities": [{"quantity": "adsorption energy, in eV", "methods_and_checks": ["Plane-wave PAW DFT, with one adsorbate in a periodic slab's cell. A learned potential proposed the poses, r²SCAN+rVV10 relaxed the best, and the other functionals took its lowest structure, which they relaxed again on metals and left as it was elsewhere, so another form may be lower in them. Each value is for the lowest structure found in which the adsorbate stays whole, counted from the clean slab and the free adsorbate, and is negative for binding. A member that reacted in every start, or in effect in its lowest structure, is missing. Reactions weren't searched for and no barrier was calculated, so a member with no remark on a lower product may be only metastable too. Members can also differ in their cell, as each one's coverage shows, and unlike surfaces in their slab's thickness and in how fully they're ended."], "members": [{"member": "CH4", "note": "0.7 per nm²; no bond to the surface", "r²SCAN+rVV10": -0.18, "rev-vdW-DF2": -0.12, "RPBE-D3": -0.23, "HSE06-D3": -0.24, "ωB97M-V": -0.18}, {"member": "CHF3", "note": "0.7 per nm²; F partly bonded to the surface's Mg at 2.50 Å; its class is unchecked against measurements", "r²SCAN+rVV10": -0.38, "rev-vdW-DF2": -0.23, "RPBE-D3": -0.23, "HSE06-D3": -0.33, "ωB97M-V": -0.35}, {"member": "CF4", "note": "0.7 per nm²; F partly bonded to the surface's Mg at 2.63 Å; its class is unchecked against measurements", "r²SCAN+rVV10": -0.28, "rev-vdW-DF2": -0.15, "RPBE-D3": -0.14, "HSE06-D3": -0.23, "ωB97M-V": -0.26}], "agreement": {"margin": 0.05, "all methods": {"on_each_member's_sign": {"agree": 3, "disagree": 0}, "on_each_pair's_order": {"agree": 1, "disagree": 1, "too_close_to_tell": 1}}, "rev-vdW-DF2 against r²SCAN+rVV10": {"on_each_member's_sign": {"agree": 3, "disagree": 0}, "on_each_pair's_order": {"agree": 2, "disagree": 0, "too_close_to_tell": 1}, "mean_difference": 0.113, "mean_absolute_difference_as_percent_of_the_mean_size": 40.5, "mean_absolute_difference_in_changes_between_members_as_percent_of_their_mean_size": 45.0}, "RPBE-D3 against r²SCAN+rVV10": {"on_each_member's_sign": {"agree": 3, "disagree": 0}, "on_each_pair's_order": {"agree": 1, "disagree": 1, "too_close_to_tell": 1}, "mean_difference": 0.08, "mean_absolute_difference_as_percent_of_the_mean_size": 40.5, "mean_absolute_difference_in_changes_between_members_as_percent_of_their_mean_size": 100.0}, "HSE06-D3 against r²SCAN+rVV10": {"on_each_member's_sign": {"agree": 3, "disagree": 0}, "on_each_pair's_order": {"agree": 2, "disagree": 0, "too_close_to_tell": 1}, "mean_difference": 0.0133, "mean_absolute_difference_as_percent_of_the_mean_size": 19.0, "mean_absolute_difference_in_changes_between_members_as_percent_of_their_mean_size": 55.0}, "ωB97M-V against r²SCAN+rVV10": {"on_each_member's_sign": {"agree": 3, "disagree": 0}, "on_each_pair's_order": {"agree": 3, "disagree": 0}, "mean_difference": 0.0167, "mean_absolute_difference_as_percent_of_the_mean_size": 6.0, "mean_absolute_difference_in_changes_between_members_as_percent_of_their_mean_size": 15.0}}}]}